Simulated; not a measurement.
{"property": "nucleation of a metal on a surface: a small cluster, flat against heaped", "metal": "Cu", "atoms": 5, "substrate": "Ru(0001)", "series": ["Cu clusters on Ru(0001), by the number of atoms", "Clusters of 5 atoms on Ru(0001), by the metal", "Clusters of 5 Cu atoms, by the substrate"], "slab": "The slab was cut from the bulk crystal, and its lowest 32 atoms are held. Its cell has 64 atoms.", "method": "Plane-wave PAW DFT, with a dipole correction, a 3×3 k-mesh and 0.15 eV of Gaussian smearing, from which the energies are extrapolated to none. r²SCAN+rVV10 (cutoff 450 eV) chose the structures. RPBE (420 eV) and PBEsol (420 eV) relaxed those again wherever they give a value, with no wider search. Each of these has its own lattice constant, with r²SCAN+rVV10's c/a. In the DFT code each final energy had a search for lower electronic states with collinear spins, which doesn't try every magnetic order. There is no spin–orbit, zero-point or thermal term, and no vibrations were calculated. The free atom is in each method's lowest state, which needn't be the real atom's.", "search": "The learned potentials PET-MAD-S v1.6.0 and PET-OMat-S v1.0.0 (with D3) relaxed 200 random, grown and altered starts, and any that split or came within 4.3 Å of its periodic image was dropped. r²SCAN+rVV10 at 450 eV on a 2×2 k-mesh shifted off Γ began to relax 17 of their low structures, and went on with 6, of which 3 had the full settings. A potential also chose some of the relaxations' steps, but every structure here ends on DFT's own forces (at most 0.06 eV/Å, or 0.08 in the other relaxed methods).", "definitions": "A cluster is heaped if an atom sits on top of others, or stands over 1.2 Å above one and clearly further from the slab, so an upright one counts. Any other is called flat, and can be tilted, puckered or even three-dimensional. Either may be a saddle. One under which a bond of the slab has parted counts apart, as reacted. Reactions, alloying and defects weren't searched for. But for their difference, the energies are of the lower of flat and heaped, and a positive binding is a gain.", "known_errors": "This method missed our own marks against measurements. In r²SCAN+rVV10, dimers' binding on metals had a median error of 47% (0.09 eV; always guessing the measured median gives 34%), too strong in 6 of 14, with the right sign in 10 of 11 changes over 0.1 eV. Lone atoms' binding, nearly all on metals, had a median error of 26% (0.53 eV; always guessing the measured median gives 15%), too strong in 21 of 26, with the right sign in 48 of 62 changes over 0.1 eV. Whether the flat cluster of six is the lower gave the observed wetting in 50 of 59 pairs, and wrongly said 'wets' in 9 and 'does not wet' in 0, while guessing that metals alone are wetted gets 50. No nitride, silica or passivated face was among these. A search of twice the effort from another seed, on 25 random pairs of this sort, ended over 0.1 eV lower for 8 of 129 structures and as much higher for 1 (by at most 1.2 eV, or 11% of that one's binding against free atoms). It found 6 forms that the first hadn't, and missed 3. With a denser mesh (and a metal one layer thicker) or a wider sheet, the binding per atom of 12 clusters of four against free atoms moved by at most 0.09 eV (2%). Heaped less flat moved by at most 0.11 eV (10% of its mean size), but for one case whose new search missed the lowest heap, by 2.0 eV.", "doubts": ["Some of these results are doubtful; see the notes after them."], "energies_eV": {"heaped less flat, for the whole cluster (positive if flat is lower)": {"r²SCAN+rVV10": 1.05, "RPBE": 0.79, "PBEsol": 1.03}, "binding per atom, against lone adatoms": {"r²SCAN+rVV10": 0.3, "RPBE": 0.2, "PBEsol": 0.29}, "binding of the last atom, against a lone adatom": {"r²SCAN+rVV10": 0.48, "RPBE": 0.32, "PBEsol": 0.46}, "energy per atom over the bulk metal": {"r²SCAN+rVV10": 0.2, "RPBE": 0.05, "PBEsol": 0.17}, "binding per atom, against free atoms": {"r²SCAN+rVV10": 3.94, "RPBE": 2.98, "PBEsol": 3.91}, "binding against two clusters, of 3 and 2 atoms": {"r²SCAN+rVV10": 0.64, "RPBE": 0.42, "PBEsol": 0.62}}, "agreement_on_the_sign": {"heaped less flat, for the whole cluster (positive if flat is lower)": "all 3 methods agree", "binding per atom, against lone adatoms": "all 3 methods agree"}, "structures_in_r²SCAN+rVV10": {"surface_cell_ang": [[10.79, 0.0], [5.39, 9.34]], "flat": {"shape": "planar", "raised_atoms": 0, "distances_between_neighbours_ang": [2.5, 2.5, 2.5, 2.5, 2.53, 2.54, 2.54], "each_atom's_nearest_in_the_slab_ang": ["Ru 2.50, Ru 2.57, Ru 2.63", "Ru 2.56, Ru 2.59, Ru 2.59", "Ru 2.48, Ru 2.51, Ru 2.63", "Ru 2.48, Ru 2.51, Ru 2.63", "Ru 2.50, Ru 2.57, Ru 2.63"], "heights_over_the_clean_slab's_highest_atom_but_H_ang": [2.01, 2.03, 1.98, 1.98, 2.01], "largest_move_of_a_slab_atom_but_H_ang": 0.05, "bader_charge_e": 0.14, "atoms'_Hirshfeld_moments_muB": [0.0, 0.0, 0.0, 0.0, 0.0], "moment_of_the_cell_muB": 0.0, "work_function_eV": 4.43, "binding_within_the_cluster_lifted_off_and_frozen_eV": 8.7, "binding_of_that_frozen_cluster_to_the_slab_eV": 11.0, "distance_to_its_periodic_image_ang": 5.7, "atoms_from_its_middle_ang": ["Cu -1.27 1.29 0.01", "Cu 0.00 -0.86 0.03", "Cu 2.54 -0.86 -0.02", "Cu -2.54 -0.86 -0.02", "Cu 1.27 1.29 0.01"], "nearest_slab_atoms_ang": ["Ru 1.34 -1.75 -2.01", "Ru -1.34 -1.75 -2.01", "Ru 0.00 0.64 -2.05", "Ru -2.73 0.67 -2.00", "Ru 2.74 0.67 -2.00", "Ru -4.07 -1.71 -1.98", "Ru 1.35 3.00 -1.98", "Ru -1.35 3.00 -1.98", "Ru 4.07 -1.71 -1.98"]}, "heaped": {"shape": "three-dimensional", "raised_atoms": 1, "distances_between_neighbours_ang": [2.39, 2.39, 2.39, 2.39, 2.52, 2.52, 2.65, 2.66], "each_atom's_nearest_in_the_slab_ang": ["Ru 2.49, Ru 2.61, Ru 2.67", "Ru 3.88", "Ru 2.49, Ru 2.61, Ru 2.68", "Ru 2.48, Ru 2.59, Ru 2.66", "Ru 2.48, Ru 2.59, Ru 2.65"], "heights_over_the_clean_slab's_highest_atom_but_H_ang": [2.05, 3.58, 2.05, 2.02, 2.02], "largest_move_of_a_slab_atom_but_H_ang": 0.06, "bader_charge_e": 0.14, "atoms'_Hirshfeld_moments_muB": [0.0, 0.0, 0.0, 0.0, 0.0], "moment_of_the_cell_muB": 0.0, "work_function_eV": 4.5, "binding_within_the_cluster_lifted_off_and_frozen_eV": 8.59, "binding_of_that_frozen_cluster_to_the_slab_eV": 10.06, "distance_to_its_periodic_image_ang": 7.3, "atoms_from_its_middle_ang": ["Cu -0.52 -1.76 -0.29", "Cu 0.01 0.01 1.23", "Cu -1.78 0.42 -0.29", "Cu 0.52 1.75 -0.32", "Cu 1.78 -0.43 -0.33"], "nearest_slab_atoms_ang": ["Ru -0.71 1.18 -2.40", "Ru 0.67 -1.20 -2.40", "Ru 2.04 1.18 -2.34", "Ru -2.06 -1.19 -2.32", "Ru 3.36 -1.17 -2.32", "Ru 0.66 3.50 -2.32", "Ru -0.69 -3.49 -2.32", "Ru -3.37 1.16 -2.32"]}}, "lone_adatom": {"binding_against_the_free_atom_eV": {"r²SCAN+rVV10": 3.64, "RPBE": 2.79, "PBEsol": 3.62}, "in_r²SCAN+rVV10": {"each_atom's_nearest_in_the_slab_ang": ["Ru 2.50, Ru 2.50, Ru 2.50"], "heights_over_the_clean_slab's_highest_atom_but_H_ang": [1.93], "largest_move_of_a_slab_atom_but_H_ang": 0.04, "bader_charge_e": 0.07, "atoms'_Hirshfeld_moments_muB": [0.0], "moment_of_the_cell_muB": 0.0, "work_function_eV": 4.82}}, "free_atom's_unpaired_electrons": {"r²SCAN+rVV10": 1.0, "RPBE": 1.0, "PBEsol": 1.0}, "bulk_metal_cohesive_energy_eV": {"r²SCAN+rVV10": 4.14, "RPBE": 3.04, "PBEsol": 4.08}, "clean_slab_in_r²SCAN+rVV10": {"work_function_eV": 5.15}, "other_runs": "Those of the lone adatom, the clean slab and the other references are in this pair's record of two atoms, and each smaller cluster's in its own.", "notes_on_the_results": {"doubts": ["The program questioned the state or energy of the lone adatom in r²SCAN+rVV10 (unconfirmed_nonmagnetic_state) and the heaped cluster of 4 in r²SCAN+rVV10 (unconfirmed_nonmagnetic_state)."]}, "run_times": ["search for a cluster's structures on the learned potential PET-MAD-S v1.6.0 (69 atoms): 324 s on 8 vCPUs (AMD EPYC).", "search for a cluster's structures on the learned potential PET-OMat-S v1.0.0 (69 atoms): 195 s on 8 vCPUs (AMD EPYC).", "r²SCAN+rVV10 points of a first look at a cluster (first steps chosen on PET-MAD-S v1.6.0, corrected to them), in the DFT code, 8 runs (69 atoms): 66 to 81 s each on 8 vCPUs (AMD EPYC).", "r²SCAN+rVV10 points of a first look at a cluster (first steps chosen on PET-OMat-S v1.0.0, corrected to them), in the DFT code, 9 runs (69 atoms): 64 to 88 s each on 8 vCPUs (AMD EPYC).", "r²SCAN+rVV10 points that relax a cluster, with the search for lower states (first steps chosen on PET-MAD-S v1.6.0, corrected to them), in the DFT code, 2 runs (69 atoms): 821 to 964 s each on 16 vCPUs (AMD EPYC).", "r²SCAN+rVV10 points that relax a cluster, with the search for lower states (first steps chosen on PET-OMat-S v1.0.0, corrected to them), in the DFT code (69 atoms): 934 s on 16 vCPUs (AMD EPYC).", "RPBE points that relax a cluster, with the search for lower states (first steps chosen on PET-MAD-S v1.6.0, corrected to them), in the DFT code, 2 runs (69 atoms): 210 to 262 s each on 16 vCPUs (AMD EPYC).", "PBEsol points that relax a cluster, with the search for lower states (first steps chosen on PET-MAD-S v1.6.0, corrected to them), in the DFT code, 2 runs (69 atoms): 185 to 195 s each on 16 vCPUs (AMD EPYC).", "r²SCAN+rVV10 single points of a cluster lifted off its slab, with the search for lower states, in the DFT code, 2 runs (5 atoms): 49 to 72 s each on 8 vCPUs (AMD EPYC)."]}